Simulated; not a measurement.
{"formula": "Ca3AuIn3Sn2", "space_group": "P-62m", "property": "plasma frequency and Fermi velocity", "method": {"name": "r²SCAN", "program": "The DFT code and BoltzTraP2 26.3.1", "known_error": "In our tests on 28 metals, its plasma frequencies missed the measured ones by 13% in the median and were mostly too high, most of all in the magnets Fe and FeSn, at 1.7 and 2.6 times the measured."}, "notes": ["BoltzTraP2 interpolated the bands from 96 irreducible k-points. The sums over the Fermi surface are at 300 K, without spin–orbit coupling. The plasma frequency is Drude's, unscreened. All electrons are taken to have one mean free path λ, which isn't calculated. Correlations that make electrons heavier are left out."], "values": {"plasma_frequency_eV": 2.96, "rms_fermi_velocity_1e5_m_per_s": 6.77, "resistivity_times_mean_free_path_1e-16_ohm_m2": 39.4, "lowest_plasma_frequency_eV": 2.83, "highest_plasma_frequency_eV": 3.19, "resistivity_times_mean_free_path_along_best_axis_1e-16_ohm_m2": 32.0, "resistivity_times_mean_free_path_along_worst_axis_1e-16_ohm_m2": 44.6}, "structure": {"cell": {"a": 7.665, "c": 4.587}, "sites": [["Ca", "3f", 0.4062, 0, 0], ["Au", "1a", 0, 0, 0], ["In", "3g", 0.761, 0, 0.5], ["Sn", "2d", "1/3", "2/3", 0.5]], "relaxed_in": "r²SCAN", "starting_structure": "a guess, made by putting other elements into a known structure and scaling its cell"}, "ground_state": {"method": "r²SCAN", "program": "dft", "energy_above_hull_meV_per_atom": 0, "magnetic_order": "none"}, "notes_on_the_results": {"notes": ["The plasma frequency is 2.83 eV in the ab plane and 3.19 along c, with a root mean square of 2.96. On their own k-mesh, these sums have 0.19 states per eV and atom at the Fermi level.", "The resistivity times λ is 44.6 × 10⁻¹⁶ Ω m² in the ab plane and 32.0 along c, with a harmonic mean of 39.4."]}, "run_times": {"this_property": ["r²SCAN single point with band energies (9 atoms, 225 k-points, bands at 42 k-points): 24 s on 4 vCPUs (AMD EPYC).", "r²SCAN single point with band energies, 2 runs (9 atoms, 225 k-points): 16 s (bands at 96 k-points) and 24 s (bands at 320 k-points) on 16 vCPUs (AMD EPYC).", "BoltzTraP2, band interpolation and Boltzmann transport, 2 runs (9 atoms, 6 bands): 7 s (96 irreducible k-points) and 9 s (42 irreducible k-points) on 4 vCPUs (AMD EPYC).", "Together these used 13 vCPU-minutes."]}}